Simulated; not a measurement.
{"material": "amorphous Si₇₀Sc₃₀ oxynitride with 6% N", "family": "silicate, aluminate and oxynitride glasses", "design": {"Al": 0, "Mg": 0, "Sr": 0, "La": 0, "Y": 0, "Sc": 30, "Ta": 0, "Ti": 0, "nitrogen": 6}, "nominal_atomic_percent": {"Si": 25.04, "Sc": 10.73, "O": 60.38, "N": 3.85}, "method": "One small cell of this glass, which a learned potential quenched from the melt. r²SCAN in the DFT code relaxed the atoms without spin, in a cell whose volume the potential had set, and HSE06 was run on the result. A gap lies between a cell's highest filled and lowest empty levels at Γ, so tail and defect states count. The formation energy is from the elements' crystals and O₂ and N₂ molecules, with no correction. The quench is many orders of magnitude faster than any real melt's, and the glass has no hydrogen or pores, so a deposited film may be denser or lighter. This composition may crystallise, unmix or lose nitrogen when it is really melted.", "check_against_measurements": "None of these values has been checked against measurements.", "atoms_in_the_cell": {"N": 3, "O": 49, "Sc": 9, "Si": 20}, "shows_crystalline_order": false, "formation_energy_ev_per_atom": -3.008, "r2scan_gap_ev": 3.875, "hse06_gap_ev": 5.099, "relaxation": {"converged": true, "steps": 8, "energy_change_ev": -0.149, "largest_force_left_ev_per_angstrom": 0.042}, "structure_from_the_learned_potential": {"cubic_cell_side_angstrom": 10.367, "positions_angstrom": {"N": [[0.222, 6.958, 2.845], [2.587, 7.983, 5.749], [6.133, 8.917, 1.436]], "O": [[1.916, 9.166, 9.161], [4.825, 0.649, 2.014], [3.243, 7.016, 9.692], [3.303, 0.153, 5.966], [0.923, 10.003, 6.947], [8.455, 7.468, 1.314], [1.103, 10.218, 1.509], [2.455, 5.775, 7.471], [6.18, 6.17, 1.899], [7.597, 1.832, 5.756], [6.757, 7.574, 8.863], [4.914, 5.579, 8.442], [4.05, 8.761, 3.457], [5.068, 6.953, 5.038], [7.629, 0.453, 10.36], [10.337, 2.107, 1.188], [6.406, 0.28, 7.651], [2.554, 2.004, 0.451], [6.534, 10.348, 4.184], [4.462, 9.452, 8.989], [7.344, 7.889, 3.642], [9.723, 9.549, 9.063], [8.805, 4.854, 1.911], [2.724, 3.191, 5.048], [6.577, 2.743, 8.184], [0.541, 7.547, 7.531], [2.105, 2.026, 2.858], [4.599, 3.666, 3.168], [5.104, 2.012, 5.137], [0.236, 2.249, 4.823], [5.922, 3.203, 0.512], [2.804, 6.374, 3.655], [7.233, 5.033, 9.289], [6.947, 5.017, 4.356], [2.92, 4.325, 9.636], [6.824, 5.978, 6.783], [0.839, 5.974, 5.375], [4.83, 4.518, 5.761], [3.251, 2.035, 8.306], [3.422, 8.981, 0.978], [8.428, 2.941, 10.007], [8.731, 9.495, 5.446], [7.0, 2.251, 3.12], [1.031, 9.897, 4.468], [1.083, 4.371, 3.324], [8.945, 1.355, 7.719], [0.722, 2.838, 9.192], [0.077, 5.861, 0.311], [8.694, 9.998, 2.877]], "Sc": [[9.836, 0.759, 5.844], [6.872, 4.426, 2.531], [10.003, 3.942, 0.306], [4.334, 0.635, 7.507], [9.449, 1.076, 9.719], [7.047, 0.513, 1.857], [6.518, 9.352, 9.45], [0.198, 9.086, 2.83], [4.285, 2.515, 1.594]], "Si": [[0.599, 8.998, 8.261], [2.03, 9.606, 5.711], [4.585, 9.359, 2.028], [9.589, 6.304, 1.619], [4.286, 3.404, 4.756], [6.545, 1.588, 4.529], [1.447, 2.963, 4.073], [3.283, 8.63, 9.791], [5.977, 5.652, 5.448], [6.955, 3.476, 9.618], [1.372, 1.414, 1.525], [7.378, 1.557, 7.387], [6.969, 7.548, 2.042], [7.846, 9.323, 4.145], [2.322, 2.818, 9.333], [1.602, 6.793, 6.542], [3.675, 7.51, 4.454], [3.367, 5.671, 8.808], [1.21, 5.947, 3.77], [6.444, 6.102, 8.349]]}}, "structure_relaxed_by_dft": {"cubic_cell_side_angstrom": 10.367, "positions_angstrom": {"N": [[0.259, 6.979, 2.816], [2.601, 8.008, 5.742], [6.147, 8.914, 1.442]], "O": [[2.012, 9.289, 9.088], [4.82, 0.637, 1.995], [3.173, 7.026, 9.642], [3.296, 0.185, 5.964], [0.915, 10.012, 6.893], [8.487, 7.497, 1.319], [1.063, 10.279, 1.444], [2.483, 5.767, 7.405], [6.235, 6.162, 1.921], [7.579, 1.808, 5.755], [6.723, 7.52, 8.921], [4.88, 5.526, 8.496], [4.059, 8.758, 3.454], [5.085, 6.952, 5.028], [7.684, 0.406, 0.01], [10.318, 2.189, 1.207], [6.381, 0.251, 7.646], [2.547, 2.068, 0.497], [6.541, 10.343, 4.172], [4.525, 9.414, 9.033], [7.36, 7.878, 3.662], [9.805, 9.586, 9.084], [8.827, 4.884, 1.877], [2.705, 3.187, 5.08], [6.559, 2.716, 8.18], [0.607, 7.567, 7.581], [2.056, 2.009, 2.908], [4.57, 3.658, 3.16], [5.102, 2.018, 5.114], [0.211, 2.262, 4.867], [5.895, 3.169, 0.484], [2.819, 6.368, 3.678], [7.217, 5.003, 9.308], [6.955, 5.002, 4.386], [2.811, 4.331, 9.587], [6.783, 5.963, 6.812], [0.82, 6.028, 5.373], [4.801, 4.523, 5.747], [3.289, 1.992, 8.371], [3.414, 8.95, 0.988], [8.4, 2.915, 10.006], [8.725, 9.518, 5.468], [6.985, 2.244, 3.107], [1.056, 9.899, 4.407], [1.077, 4.381, 3.369], [8.903, 1.336, 7.733], [0.706, 2.735, 9.156], [0.083, 5.878, 0.273], [8.705, 9.972, 2.885]], "Sc": [[9.796, 0.781, 5.872], [6.93, 4.44, 2.561], [9.967, 3.993, 0.239], [4.299, 0.558, 7.555], [9.484, 1.104, 9.72], [7.092, 0.503, 1.856], [6.567, 9.318, 9.449], [0.226, 9.099, 2.782], [4.318, 2.514, 1.593]], "Si": [[0.651, 9.043, 8.243], [2.039, 9.627, 5.665], [4.591, 9.35, 2.024], [9.621, 6.329, 1.591], [4.264, 3.396, 4.749], [6.535, 1.583, 4.513], [1.422, 2.968, 4.114], [3.297, 8.625, 9.786], [5.962, 5.639, 5.458], [6.931, 3.443, 9.606], [1.342, 1.475, 1.548], [7.342, 1.533, 7.378], [7.006, 7.549, 2.055], [7.85, 9.322, 4.166], [2.302, 2.788, 9.328], [1.611, 6.817, 6.535], [3.689, 7.508, 4.454], [3.318, 5.664, 8.783], [1.215, 5.965, 3.774], [6.407, 6.062, 8.379]]}}, "run_times": ["a learned potential's quench at 7 K/ps in LAMMPS, 4 melts to a run, 4 runs (397 to 400 atoms): 2,859 to 3,387 s each on 4 vCPUs (AMD EPYC).", "a learned potential's quench of 6 small cells in LAMMPS (81 atoms): 245 s on 4 vCPUs (AMD EPYC).", "r²SCAN relaxation, 6 runs (81 atoms): 31 to 70 s each on 16 vCPUs (Intel Xeon).", "r²SCAN single point, 6 runs (81 atoms): 9 to 18 s each on 16 vCPUs (Intel Xeon).", "HSE06 single point, 6 runs (81 atoms): 18 to 40 s each on 16 vCPUs (Intel Xeon)."]}